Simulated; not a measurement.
{"material": "Pbca HfO₂(001) on I-43d Bi₄Si₃O₁₂(100)", "family": "junctions of semiconductors and insulators", "design": {"substrate": "Bi4Si3O12", "film": "HfO2 Pbca", "fit": 1}, "method": "One abrupt interface between two stoichiometric slabs in vacuum, at 0 K, with the film strained to the substrate. Indices are on the axes of each space group's standard setting. Each crystal was relaxed beforehand in r²SCAN+rVV10 in VASP. The learned potential PET-MAD ranked its faces and endings, and with D3 chose the arrangement, and but for magnetic metals and some other magnets set the film's thinning and inner displacements and each slab's far face, which DFT holds as they are. r²SCAN+rVV10 in our DFT code (PAW, 480 eV, dipole correction) relaxed up to 6 Å on each side of the interface, and the same atoms of each slab alone, for up to three pairs of endings. The values are those of the pair with the highest work of separation less the cost of its two cuts, which is the potential's less what the bare slabs gain in DFT. Band edges are those of the unstrained bulk crystals in HSE06, plus any spin–orbit shift, lined up by the atoms' potentials in each slab's middle, and followed to the interface along any field there. The spin–orbit shifts of Bi₄Si₃O₁₂ are HSE06's own, on that build. They're how far the whole zone's edges move, against the mean potential, when the coupling is turned on. The spin–orbit shifts of HfO₂ are from r²SCAN in VASP.", "check_against_measurements": {"summary": "The valence offsets were compared with published measurements on 103 pairs, whatever face was measured, and the conduction offsets on 40, many of them derived from measured gaps. They were 0.91 and 0.93 eV off (root mean square). Half of the valence offsets were within 0.38 eV, but 19 missed by over 1 eV, and the worst by 3.9 eV. Sorted afterwards, those with a face that is said to be made neutral by a partly filled plane, or with a warning of a field, did no better than predicting no change, and those with a gap of over 6 eV were about 1.2 eV off. The work and the dipole are unchecked. About a fifth of the library was added after this comparison: most of its magnets, ordered alloys and semimetals, every crystal of over 24 atoms, and those with Pr, Nd or a noble gas.", "properties": {"valence offset": {"bar": "missed, with a mean error in a change of 0.92 eV, against a bar of 0.35 and 1.76 for predicting no change", "least_change_taken_as_resolved": "0.95 eV"}, "conduction offset": {"bar": "missed, with a mean error in a change of 0.70 eV, against a bar of 0.35 and 1.42 for predicting no change", "least_change_taken_as_resolved": "0.95 eV"}}}, "warnings": ["Only those faces of Bi₄Si₃O₁₂ that have small cells were tried, so it may have one of lower energy.", "Nothing tests how far the two crystals would react in time, or whether this interface could be grown. Other faces, endings or oxygen contents can give very different values."], "caution": "Some of these results are doubtful; see the notes after them.", "substrate": {"formula": "Bi4Si3O12", "space_group": "I-43d", "lattice_lengths_A": [10.239, 10.239, 10.239], "face": "(100)", "cells_in_the_ending": 1, "outer_planes_before_relaxing": "O, O at 0.6 Å, Si at 1.2 Å, O₃ at 1.7 Å (the cut goes through a plane of Si₂, and leaves it partly filled, with Si)", "on_the_relaxed_bare_face": "each element's outermost atom lies at a depth of 0.0 Å for O, 1.1 Å for Si and 1.4 Å for Bi", "hse06_gap_eV": 4.69, "r2scan_rvv10_gap_without_spin_orbit_coupling_eV": 4.54, "spin_orbit_coupling_included": true, "bare_ionisation_energy_eV": 7.51, "bare_electron_affinity_eV": 2.82}, "film": {"formula": "HfO2", "space_group": "Pbca", "lattice_lengths_A": [5.037, 9.968, 5.214], "face": "(001)", "cells_in_the_ending": 1, "outer_planes_before_relaxing": "O₂, O₂ at 0.6 Å, Hf₂ at 1.1 Å, Hf₂ at 1.4 Å (the cut goes through a plane of O₄, and leaves it partly filled, with O₂)", "on_the_relaxed_bare_face": "each element's outermost atom lies at a depth of 0.0 Å for O and 1.0 Å for Hf", "note": "The lattice lengths are the unstrained crystal's, and the bare levels the strained film's.", "hse06_gap_eV": 5.99, "r2scan_rvv10_gap_without_spin_orbit_coupling_eV": 4.88, "spin_orbit_coupling_included": true, "bare_ionisation_energy_eV": 9.23, "bare_electron_affinity_eV": 3.24}, "fit": "2 cells of HfO₂(001) on 1 of Bi₄Si₃O₁₂(100), with [100] along [001], in 104.8 Å² and 320 atoms; the film is strained by +2.7% and +1.6% in the plane and −1.4% along its normal", "values": {"valence_offset_eV": -0.97, "conduction_offset_eV": 0.33, "work_of_separation_J_per_m2": 1.24, "shortest_distance_across_A": 2.04, "interface_dipole_eV": 0.75, "alignment": "straddling (type I), with the lower conduction edge in Bi₄Si₃O₁₂ and the higher valence edge in Bi₄Si₃O₁₂"}, "standard_errors": {}, "definitions": {"valence_offset_eV": "The film's valence edge less the substrate's.", "conduction_offset_eV": "The film's conduction edge less the substrate's.", "work_of_separation_J_per_m2": "The energy to part the interface into two relaxed slabs, with the film still strained.", "shortest_distance_across_A": "The shortest distance between an atom of the substrate and one of the film.", "interface_dipole_eV": "How far joining raises the film's levels against the substrate's, from where a common vacuum level puts them."}, "search": ["the learned potential PET-MAD, with D3's dispersion, relaxed 32 placings, and has a work of separation of 1.22 J/m² for this one", "Bi₄Si₃O₁₂ ends, before relaxing and in one cell of its face, in O, O at 0.6 Å, Si at 1.2 Å, O₃ at 1.7 Å (the cut goes through a plane of Si₂, and leaves it partly filled, with Si)", "HfO₂ ends, before relaxing and in one cell of its face, in O₂, O₂ at 0.6 Å, Hf₂ at 1.1 Å, Hf₂ at 1.4 Å (the cut goes through a plane of O₄, and leaves it partly filled, with O₂)"], "other_endings": [], "bonding": "shortest distance across 2.04 Å (Hf–O, the film's atom first); contacts within 1.17 times their covalent radii and 0.7 Å of both atoms' shortest: Hf–O 5.7 per nm² at 2.04–2.39 Å, O–Bi 3.8 per nm² at 2.15–2.49 Å", "structure": {"cell_A": [[10.239, 0.0, 0.0], [0.0, 10.239, 0.0], [0.0, 0.0, 53.76]], "symbols": "O O Si O O O Bi Bi O Si O O Bi Bi O O O O Si Si O O O O Bi Bi O O Si O O Bi Bi O O O O Si Si O O O O Bi Bi O O Si O O Bi Bi O O O O Si Si O O O O Bi Bi O O Si O O Bi Bi O O O O Si Si O O O O Bi Bi O O Si O O Bi Bi O O O O Si Si O O O O Bi Bi O O Si O O Bi Bi O O O O Si Si O O O O Bi Bi O O Si O O Bi Bi O O O O Si Si O O O O Bi Bi O O Si O Bi Bi O O O Si O O O O O O Hf Hf Hf Hf O O O O O O O O Hf Hf Hf Hf O O O O O O O O Hf Hf Hf Hf O O O O O O O O Hf Hf Hf Hf O O O O O O O O Hf Hf Hf Hf O O O O O O O O Hf Hf Hf Hf O O O O O O O O Hf Hf Hf Hf O O O O O O O O Hf Hf Hf Hf O O O O O O O O Hf Hf Hf Hf O O O O O O O O Hf Hf Hf Hf O O O O O O O O Hf Hf Hf Hf O O O O O O O O Hf Hf Hf Hf O O O O O O O O Hf Hf Hf Hf O O O O O O O O Hf Hf Hf Hf O O O O", "substrate_atoms": 152, "positions_from_the_learned_potential_A": [[3.49, 2.33, 7.12], [5.06, 0.03, 7.16], [4.61, 1.43, 7.82], [4.05, 5.01, 8.26], [1.18, 4.82, 8.38], [3.74, 0.78, 9.12], [1.82, 2.1, 8.63], [3.84, 8.92, 8.38], [5.82, 2.28, 8.57], [2.65, 5.07, 9.06], [5.63, 8.19, 9.02], [9.8, 1.55, 9.02], [9.57, 5.41, 9.75], [5.77, 4.24, 9.37], [7.5, 6.41, 9.7], [8.19, 3.72, 9.38], [2.71, 3.66, 10.02], [2.65, 6.43, 9.93], [9.01, 2.44, 10.05], [6.51, 7.58, 10.23], [1.73, 1.22, 10.81], [3.14, 9.02, 10.64], [7.3, 8.87, 10.92], [8.12, 1.49, 11.04], [9.4, 9.43, 11.12], [5.98, 0.85, 11.06], [10.0, 3.43, 11.03], [5.53, 6.95, 11.4], [2.54, 0.01, 11.52], [5.63, 3.02, 11.5], [9.67, 7.29, 11.56], [1.87, 3.36, 12.03], [3.34, 6.97, 11.86], [3.84, 4.78, 12.29], [1.18, 5.47, 12.16], [1.36, 9.54, 12.45], [3.79, 0.63, 12.39], [0.01, 6.4, 12.8], [5.08, 3.88, 12.79], [8.9, 9.62, 13.17], [6.46, 0.61, 13.17], [9.02, 5.5, 13.4], [6.34, 4.73, 13.4], [6.85, 6.85, 13.62], [8.51, 3.39, 13.62], [0.61, 7.29, 14.01], [4.51, 2.95, 14.01], [7.68, 0.0, 14.07], [0.39, 3.17, 14.13], [4.73, 7.06, 14.13], [4.29, 0.83, 14.52], [0.83, 9.41, 14.52], [2.17, 1.34, 14.73], [2.95, 8.9, 14.73], [7.06, 9.02, 14.96], [8.29, 1.22, 14.96], [3.84, 7.68, 15.35], [1.28, 2.56, 15.35], [7.06, 6.34, 15.73], [8.29, 3.9, 15.73], [2.17, 3.78, 15.96], [2.95, 6.46, 15.96], [4.29, 4.29, 16.18], [0.83, 5.95, 16.18], [4.73, 8.29, 16.57], [0.39, 1.95, 16.57], [7.68, 5.12, 16.63], [0.61, 8.06, 16.69], [4.51, 2.17, 16.69], [6.85, 8.51, 17.08], [8.51, 1.73, 17.08], [9.02, 9.85, 17.29], [6.34, 0.39, 17.29], [6.46, 4.51, 17.52], [8.9, 5.73, 17.52], [5.12, 1.28, 17.91], [10.24, 8.96, 17.91], [3.78, 4.51, 18.29], [1.34, 5.73, 18.29], [3.9, 0.39, 18.52], [1.22, 9.85, 18.52], [1.73, 1.73, 18.74], [3.39, 8.51, 18.74], [5.73, 2.17, 19.13], [9.62, 8.06, 19.13], [2.56, 5.12, 19.19], [5.5, 8.29, 19.25], [9.85, 1.95, 19.25], [9.41, 5.95, 19.64], [5.95, 4.29, 19.64], [7.29, 6.46, 19.85], [8.06, 3.78, 19.85], [1.95, 3.9, 20.08], [3.17, 6.34, 20.08], [8.96, 2.56, 20.47], [6.4, 7.68, 20.47], [1.95, 1.22, 20.85], [3.17, 9.02, 20.85], [7.29, 8.9, 21.08], [8.06, 1.34, 21.08], [9.41, 9.41, 21.3], [5.95, 0.83, 21.3], [9.85, 3.17, 21.69], [5.5, 7.06, 21.69], [2.56, 0.0, 21.75], [5.73, 2.95, 21.81], [9.62, 7.29, 21.81], [1.73, 3.39, 22.2], [3.39, 6.85, 22.2], [3.9, 4.73, 22.41], [1.22, 5.5, 22.41], [1.34, 9.58, 22.6], [3.72, 0.62, 22.7], [10.24, 6.38, 23.05], [5.13, 3.83, 23.04], [8.89, 9.61, 23.38], [6.36, 0.46, 23.37], [8.96, 5.59, 23.7], [6.38, 4.76, 23.53], [6.82, 6.87, 23.59], [8.68, 3.47, 24.29], [0.66, 7.24, 24.24], [4.52, 2.95, 24.27], [7.61, 10.13, 24.26], [0.81, 3.67, 24.32], [4.89, 6.95, 24.55], [4.21, 0.88, 24.75], [0.92, 9.28, 24.7], [2.08, 1.46, 25.13], [3.06, 8.79, 24.92], [6.98, 8.86, 25.06], [8.07, 1.17, 25.15], [3.98, 7.69, 25.72], [1.33, 2.82, 25.63], [6.2, 5.83, 27.52], [7.54, 3.91, 26.11], [2.24, 3.69, 26.66], [3.22, 6.37, 26.37], [4.28, 4.54, 26.74], [0.73, 5.91, 27.02], [4.79, 8.48, 26.88], [10.06, 2.75, 26.29], [7.64, 5.04, 27.28], [0.97, 8.1, 26.94], [6.92, 8.23, 27.27], [8.73, 1.46, 27.31], [8.94, 9.45, 26.81], [7.66, 4.28, 28.75], [8.76, 6.15, 26.93], [0.09, 9.23, 27.63], [0.63, 0.53, 27.7], [10.0, 8.98, 29.18], [9.8, 4.41, 46.64], [7.46, 9.53, 46.64], [10.09, 7.27, 46.43], [2.04, 2.16, 46.43], [8.64, 3.21, 45.62], [8.61, 8.33, 45.62], [0.6, 5.73, 45.48], [1.3, 0.61, 45.48], [9.64, 1.56, 45.02], [7.61, 6.68, 45.02], [9.82, 4.31, 44.16], [2.32, 9.43, 44.16], [7.25, 4.3, 44.42], [10.01, 9.43, 44.42], [1.91, 1.65, 43.77], [10.23, 6.78, 43.77], [8.5, 5.66, 43.24], [8.76, 0.54, 43.24], [0.92, 3.29, 42.87], [0.98, 8.41, 42.87], [7.87, 7.4, 42.35], [9.38, 2.29, 42.35], [2.17, 4.67, 41.84], [9.96, 9.79, 41.84], [9.84, 4.73, 41.65], [7.41, 9.85, 41.65], [0.28, 7.43, 41.11], [1.62, 2.31, 41.12], [8.6, 3.29, 40.63], [8.65, 8.41, 40.63], [0.97, 5.67, 40.28], [0.92, 0.55, 40.28], [9.3, 1.54, 39.79], [7.95, 6.66, 39.79], [9.91, 4.27, 39.22], [2.22, 9.39, 39.22], [7.35, 4.27, 39.12], [9.9, 9.39, 39.12], [1.62, 1.54, 38.54], [0.27, 6.66, 38.55], [8.65, 5.67, 38.06], [8.6, 0.55, 38.06], [0.93, 3.3, 37.71], [0.97, 8.42, 37.71], [7.95, 7.43, 37.22], [9.3, 2.31, 37.22], [2.22, 4.7, 36.65], [9.91, 9.81, 36.65], [9.9, 4.69, 36.55], [7.35, 9.81, 36.55], [0.28, 7.43, 35.97], [1.62, 2.31, 35.98], [8.6, 3.29, 35.49], [8.65, 8.41, 35.49], [0.97, 5.67, 35.14], [0.92, 0.55, 35.14], [9.3, 1.54, 34.65], [7.95, 6.66, 34.65], [9.97, 4.23, 34.1], [2.19, 9.36, 34.11], [7.4, 4.32, 33.92], [9.85, 9.42, 34.0], [1.67, 1.53, 33.39], [0.23, 6.67, 33.49], [8.66, 5.76, 32.89], [8.6, 0.62, 32.91], [0.94, 3.26, 32.58], [0.84, 8.48, 32.6], [7.75, 7.44, 32.13], [9.39, 2.32, 32.08], [2.31, 4.56, 31.46], [9.88, 9.91, 31.51], [9.96, 4.68, 31.54], [7.28, 9.85, 31.54], [10.1, 7.35, 31.11], [1.88, 2.2, 30.7], [8.82, 3.48, 30.27], [8.45, 8.5, 30.42], [1.11, 5.93, 30.43], [1.0, 0.52, 29.91], [9.65, 1.9, 29.46], [7.53, 7.06, 29.46], [0.18, 4.93, 29.0], [2.57, 9.79, 29.13], [4.68, 4.41, 46.64], [2.34, 9.53, 46.64], [4.97, 7.27, 46.43], [7.16, 2.16, 46.43], [3.52, 3.21, 45.62], [3.49, 8.33, 45.62], [5.72, 5.73, 45.48], [6.42, 0.61, 45.48], [4.52, 1.56, 45.02], [2.49, 6.68, 45.02], [4.7, 4.31, 44.16], [7.44, 9.43, 44.16], [2.13, 4.3, 44.42], [4.89, 9.43, 44.42], [7.03, 1.65, 43.77], [5.11, 6.78, 43.77], [3.38, 5.66, 43.24], [3.64, 0.54, 43.24], [6.04, 3.29, 42.87], [6.1, 8.41, 42.87], [2.75, 7.4, 42.35], [4.26, 2.29, 42.35], [7.29, 4.67, 41.84], [4.84, 9.79, 41.84], [4.72, 4.73, 41.65], [2.29, 9.85, 41.65], [5.4, 7.43, 41.11], [6.74, 2.31, 41.12], [3.49, 3.29, 40.63], [3.53, 8.41, 40.63], [6.09, 5.67, 40.28], [6.04, 0.55, 40.28], [4.18, 1.54, 39.79], [2.83, 6.66, 39.79], [4.79, 4.27, 39.22], [7.34, 9.39, 39.22], [2.23, 4.27, 39.12], [4.78, 9.39, 39.12], [6.74, 1.54, 38.54], [5.39, 6.66, 38.55], [3.53, 5.67, 38.06], [3.48, 0.55, 38.06], [6.04, 3.3, 37.71], [6.09, 8.42, 37.71], [2.83, 7.43, 37.22], [4.18, 2.31, 37.22], [7.34, 4.7, 36.65], [4.79, 9.81, 36.65], [4.78, 4.69, 36.55], [2.23, 9.81, 36.55], [5.4, 7.43, 35.97], [6.74, 2.31, 35.98], [3.49, 3.29, 35.49], [3.53, 8.41, 35.49], [6.09, 5.67, 35.14], [6.04, 0.55, 35.14], [4.18, 1.54, 34.65], [2.83, 6.66, 34.65], [4.83, 4.25, 34.05], [7.27, 9.37, 34.1], [2.27, 4.27, 33.96], [4.73, 9.41, 33.93], [6.78, 1.59, 33.42], [5.31, 6.68, 33.38], [3.55, 5.62, 32.91], [3.46, 0.52, 32.88], [6.19, 3.36, 32.49], [6.0, 8.42, 32.54], [2.51, 7.18, 31.91], [4.47, 2.1, 31.91], [7.38, 4.83, 31.38], [4.72, 9.73, 31.37], [4.86, 4.58, 31.4], [2.16, 9.69, 31.54], [5.12, 7.31, 30.59], [7.01, 2.37, 30.78], [3.66, 3.16, 30.29], [3.28, 8.35, 30.25], [6.05, 5.67, 29.83], [5.95, 0.75, 30.2], [4.62, 1.81, 29.2], [2.31, 6.92, 29.24], [4.32, 4.61, 28.93], [7.01, 9.81, 28.98]], "relaxed_positions_A": [[3.49, 2.33, 7.12], [5.06, 0.03, 7.16], [4.61, 1.43, 7.82], [4.05, 5.01, 8.26], [1.18, 4.82, 8.38], [3.74, 0.78, 9.12], [1.82, 2.1, 8.63], [3.84, 8.92, 8.38], [5.82, 2.28, 8.57], [2.65, 5.07, 9.06], [5.63, 8.19, 9.02], [9.8, 1.55, 9.02], [9.57, 5.41, 9.75], [5.77, 4.24, 9.37], [7.5, 6.41, 9.7], [8.19, 3.72, 9.38], [2.71, 3.66, 10.02], [2.65, 6.43, 9.93], [9.01, 2.44, 10.05], [6.51, 7.58, 10.23], [1.73, 1.22, 10.81], [3.14, 9.02, 10.64], [7.3, 8.87, 10.92], [8.12, 1.49, 11.04], [9.4, 9.43, 11.12], [5.98, 0.85, 11.06], [10.0, 3.43, 11.03], [5.53, 6.95, 11.4], [2.54, 0.01, 11.52], [5.63, 3.02, 11.5], [9.67, 7.29, 11.56], [1.87, 3.36, 12.03], [3.34, 6.97, 11.86], [3.84, 4.78, 12.29], [1.18, 5.47, 12.16], [1.36, 9.54, 12.45], [3.79, 0.63, 12.39], [0.01, 6.4, 12.8], [5.08, 3.88, 12.79], [8.9, 9.62, 13.17], [6.46, 0.61, 13.17], [9.02, 5.5, 13.4], [6.34, 4.73, 13.4], [6.85, 6.85, 13.62], [8.51, 3.39, 13.62], [0.61, 7.29, 14.01], [4.51, 2.95, 14.01], [7.68, 0.0, 14.07], [0.39, 3.17, 14.13], [4.73, 7.06, 14.13], [4.29, 0.83, 14.52], [0.83, 9.41, 14.52], [2.17, 1.34, 14.73], [2.95, 8.9, 14.73], [7.06, 9.02, 14.96], [8.29, 1.22, 14.96], [3.84, 7.68, 15.35], [1.28, 2.56, 15.35], [7.06, 6.34, 15.73], [8.29, 3.9, 15.73], [2.17, 3.78, 15.96], [2.95, 6.46, 15.96], [4.29, 4.29, 16.18], [0.83, 5.95, 16.18], [4.73, 8.29, 16.57], [0.39, 1.95, 16.57], [7.68, 5.12, 16.63], [0.61, 8.06, 16.69], [4.51, 2.17, 16.69], [6.85, 8.51, 17.08], [8.51, 1.73, 17.08], [9.02, 9.85, 17.29], [6.34, 0.39, 17.29], [6.46, 4.51, 17.52], [8.9, 5.73, 17.52], [5.12, 1.28, 17.91], [10.24, 8.96, 17.91], [3.78, 4.51, 18.29], [1.34, 5.73, 18.29], [3.9, 0.39, 18.52], [1.22, 9.85, 18.52], [1.73, 1.73, 18.74], [3.39, 8.51, 18.74], [5.73, 2.17, 19.13], [9.62, 8.06, 19.13], [2.56, 5.12, 19.19], [5.5, 8.29, 19.25], [9.85, 1.95, 19.25], [9.41, 5.95, 19.64], [5.95, 4.29, 19.64], [7.29, 6.46, 19.85], [8.06, 3.78, 19.85], [1.95, 3.9, 20.08], [3.17, 6.34, 20.08], [8.96, 2.56, 20.47], [6.4, 7.68, 20.47], [1.95, 1.22, 20.85], [3.17, 9.02, 20.85], [7.29, 8.9, 21.08], [8.06, 1.34, 21.08], [9.41, 9.41, 21.3], [5.95, 0.83, 21.3], [9.85, 3.17, 21.69], [5.5, 7.06, 21.69], [2.56, 0.0, 21.75], [5.73, 2.95, 21.81], [9.62, 7.29, 21.81], [1.73, 3.39, 22.2], [3.39, 6.85, 22.2], [3.9, 4.73, 22.41], [1.22, 5.5, 22.41], [1.35, 9.57, 22.6], [3.72, 0.63, 22.69], [10.25, 6.4, 23.04], [5.13, 3.83, 23.05], [8.91, 9.79, 23.42], [6.27, 0.31, 23.34], [9.01, 5.55, 23.69], [6.4, 4.71, 23.6], [6.82, 6.83, 23.59], [8.74, 3.45, 24.23], [0.63, 7.29, 24.24], [4.53, 2.95, 24.27], [7.56, 10.12, 24.27], [0.81, 3.72, 24.39], [4.9, 6.92, 24.53], [4.24, 0.86, 24.73], [0.94, 9.34, 24.7], [2.13, 1.45, 24.95], [3.07, 8.76, 24.9], [7.07, 8.76, 25.03], [7.69, 1.18, 25.24], [3.99, 7.66, 25.71], [1.35, 2.73, 25.6], [6.2, 5.8, 27.53], [7.76, 3.87, 26.21], [2.23, 3.56, 26.68], [3.17, 6.35, 26.35], [4.22, 4.53, 26.76], [0.65, 5.94, 26.68], [4.83, 8.41, 26.85], [10.06, 2.34, 26.07], [7.67, 5.05, 27.31], [0.91, 8.07, 26.93], [6.96, 8.22, 27.24], [8.55, 1.49, 27.23], [9.01, 9.6, 26.77], [7.74, 4.34, 28.81], [8.67, 6.26, 26.88], [0.14, 9.29, 27.61], [0.87, 0.49, 27.73], [9.99, 9.05, 29.15], [9.8, 4.42, 46.63], [7.46, 9.54, 46.63], [10.09, 7.29, 46.42], [2.04, 2.17, 46.42], [8.64, 3.22, 45.61], [8.61, 8.34, 45.61], [0.6, 5.74, 45.47], [1.3, 0.62, 45.47], [9.64, 1.58, 45.01], [7.61, 6.7, 45.01], [9.82, 4.33, 44.15], [2.32, 9.45, 44.15], [7.25, 4.32, 44.41], [10.01, 9.44, 44.41], [1.91, 1.67, 43.76], [10.23, 6.79, 43.76], [8.5, 5.67, 43.23], [8.76, 0.55, 43.23], [0.92, 3.31, 42.86], [0.98, 8.43, 42.86], [7.87, 7.42, 42.34], [9.38, 2.3, 42.34], [2.17, 4.68, 41.83], [9.96, 9.8, 41.83], [9.84, 4.74, 41.64], [7.41, 9.86, 41.64], [0.28, 7.44, 41.1], [1.62, 2.32, 41.11], [8.6, 3.31, 40.62], [8.65, 8.43, 40.62], [0.97, 5.69, 40.27], [0.92, 0.57, 40.27], [9.3, 1.55, 39.78], [7.95, 6.67, 39.78], [9.91, 4.29, 39.21], [2.22, 9.41, 39.21], [7.35, 4.29, 39.11], [9.9, 9.41, 39.11], [1.62, 1.55, 38.53], [0.27, 6.67, 38.54], [8.65, 5.69, 38.05], [8.6, 0.57, 38.05], [0.92, 3.31, 37.7], [0.97, 8.43, 37.7], [7.95, 7.44, 37.21], [9.3, 2.32, 37.21], [2.22, 4.71, 36.64], [9.91, 9.83, 36.64], [9.9, 4.71, 36.54], [7.35, 9.83, 36.54], [0.28, 7.44, 35.96], [1.62, 2.32, 35.97], [8.6, 3.31, 35.48], [8.65, 8.43, 35.48], [0.97, 5.69, 35.13], [0.92, 0.57, 35.13], [9.3, 1.55, 34.64], [7.95, 6.67, 34.64], [9.96, 4.25, 34.06], [2.18, 9.39, 34.11], [7.4, 4.32, 33.93], [9.85, 9.42, 33.99], [1.66, 1.56, 33.38], [0.24, 6.67, 33.46], [8.67, 5.75, 32.87], [8.6, 0.61, 32.91], [0.96, 3.3, 32.52], [0.84, 8.49, 32.58], [7.82, 7.46, 32.13], [9.37, 2.34, 32.11], [2.31, 4.63, 31.42], [9.88, 9.94, 31.52], [9.96, 4.67, 31.38], [7.29, 9.86, 31.52], [10.17, 7.39, 31.03], [1.86, 2.26, 30.7], [8.73, 3.36, 30.34], [8.47, 8.53, 30.41], [1.16, 5.99, 30.29], [1.06, 0.54, 29.85], [9.66, 1.92, 29.42], [7.52, 7.09, 29.45], [0.41, 5.21, 28.69], [2.77, 9.9, 29.21], [4.68, 4.42, 46.63], [2.34, 9.54, 46.63], [4.97, 7.29, 46.42], [7.16, 2.17, 46.42], [3.52, 3.22, 45.61], [3.49, 8.34, 45.61], [5.72, 5.74, 45.47], [6.42, 0.62, 45.47], [4.52, 1.58, 45.01], [2.49, 6.7, 45.01], [4.7, 4.33, 44.15], [7.44, 9.45, 44.15], [2.13, 4.32, 44.41], [4.89, 9.44, 44.41], [7.02, 1.67, 43.76], [5.11, 6.79, 43.76], [3.38, 5.67, 43.23], [3.64, 0.55, 43.23], [6.04, 3.31, 42.86], [6.1, 8.43, 42.86], [2.75, 7.42, 42.34], [4.26, 2.3, 42.34], [7.29, 4.68, 41.83], [4.84, 9.8, 41.83], [4.72, 4.74, 41.64], [2.29, 9.86, 41.64], [5.39, 7.44, 41.1], [6.74, 2.32, 41.11], [3.48, 3.31, 40.62], [3.53, 8.43, 40.62], [6.09, 5.69, 40.27], [6.04, 0.57, 40.27], [4.18, 1.55, 39.78], [2.83, 6.67, 39.78], [4.79, 4.29, 39.21], [7.34, 9.41, 39.21], [2.23, 4.29, 39.11], [4.78, 9.41, 39.11], [6.74, 1.55, 38.53], [5.39, 6.67, 38.54], [3.53, 5.69, 38.05], [3.48, 0.57, 38.05], [6.04, 3.31, 37.7], [6.09, 8.43, 37.7], [2.83, 7.44, 37.21], [4.18, 2.32, 37.21], [7.34, 4.71, 36.64], [4.79, 9.83, 36.64], [4.78, 4.71, 36.54], [2.23, 9.83, 36.54], [5.39, 7.44, 35.96], [6.74, 2.32, 35.97], [3.48, 3.31, 35.48], [3.53, 8.43, 35.48], [6.09, 5.69, 35.13], [6.04, 0.57, 35.13], [4.18, 1.55, 34.64], [2.83, 6.67, 34.64], [4.83, 4.25, 34.06], [7.28, 9.38, 34.09], [2.27, 4.29, 33.93], [4.73, 9.4, 33.93], [6.75, 1.59, 33.41], [5.34, 6.67, 33.38], [3.53, 5.67, 32.88], [3.46, 0.54, 32.9], [6.14, 3.38, 32.54], [6.03, 8.42, 32.55], [2.56, 7.25, 31.97], [4.41, 2.16, 31.95], [7.34, 4.83, 31.42], [4.75, 9.78, 31.43], [4.85, 4.62, 31.39], [2.15, 9.73, 31.55], [5.2, 7.35, 30.69], [6.97, 2.36, 30.81], [3.66, 3.21, 30.31], [3.37, 8.42, 30.32], [6.07, 5.69, 29.85], [5.93, 0.74, 30.19], [4.65, 1.88, 29.23], [2.49, 7.01, 29.3], [4.31, 4.66, 28.94], [7.0, 9.87, 28.96]], "largest_force_eV_per_A": 0.058}, "notes_on_the_results": {"warnings": ["Bi₄Si₃O₁₂'s bare levels, and so the dipole, are those of its partly filled plane, and may be far from a real surface's. So may the line-up, where the crystals hardly bond.", "HfO₂'s bare levels, and so the dipole, are those of its partly filled plane, and may be far from a real surface's. So may the line-up, where the crystals hardly bond.", "The joined cell has rearranged, moving an atom of O in Bi₄Si₃O₁₂ by 1.9 Å and an atom of O in HfO₂ by 1.2 Å, and another search could end elsewhere.", "The crystals have begun to react or mix, and the values include that. These atoms have lost at least half of their shortest bonds to their own crystal, and are bonded to the other: 1 O of HfO₂ (from Hf to Bi).", "Alone, the slab of Bi₄Si₃O₁₂ has rearranged, moving an atom of O by 1.7 Å. Its bare levels are that slab's, and the work is measured against it.", "The comparison with measurements had no search of the whole zone, and took every spin–orbit shift from r²SCAN, so it doesn't test how the edges of Bi₄Si₃O₁₂ are found here."]}, "run_times": ["structure search with the learned potential PET-MAD and D3 (320 atoms): 2,589 s on 16 vCPUs (AMD EPYC).", "r²SCAN+rVV10 potentials and edges of a bulk crystal in our DFT code, 2 runs (24 to 38 atoms): 12 to 25 s each on 16 vCPUs (AMD EPYC, Intel Xeon).", "HSE06 band edges of a bulk crystal in our DFT code, 2 runs (24 to 38 atoms): 25 to 42 s each on 60 vCPUs (AMD EPYC).", "r²SCAN+rVV10 relaxation of a slab in our DFT code, 4 runs (152 to 320 atoms): 364 to 4,247 s each on 16 vCPUs (Intel Xeon).", "r²SCAN+rVV10 single point of a slab in our DFT code, 3 runs (152 to 320 atoms): 39 to 430 s each on 16 vCPUs (AMD EPYC, Intel Xeon).", "HSE06 band edges of Bi₄Si₃O₁₂, at listed points and over the zone, in our DFT code (38 atoms): 83 s on 16 vCPUs (Intel Xeon).", "HSE06 band edges of Bi₄Si₃O₁₂ over the zone, without and with spin–orbit coupling, each started from r²SCAN, in our DFT code (38 atoms): 3,776 s on 16 vCPUs (Intel Xeon).", "HSE06 band edges of HfO₂, at listed points and over the zone, in our DFT code (24 atoms): 34 s on 16 vCPUs (AMD EPYC)."]}